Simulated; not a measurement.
{"formula": "FrRb2As", "space_group": "Cmcm", "property": "Bader charges", "method": {"name": "r²SCAN+rVV10, with Bader's analysis of the density", "program": "our DFT code", "known_error": "In our tests on over 100 crystals, our DFT code's and VASP's mean charges of an element differed by 0.01 e in the median, and by about 0.3 e at most, in perchlorates, where our DFT code's match a calculation with all the electrons."}, "notes": ["A Bader charge is not an oxidation state: in a salt it's usually smaller, and in an alloy it also counts how the atoms share the space.", "Our own script averages the atoms' charges, and gives any maximum of the density on a bond between two like atoms of a non-metal or metalloid to those atoms.", "Electrons between the atoms, as in an electride, count as an atom's unless the density has a maximum there.", "The values leave out spin–orbit coupling.", "The remaining notes are on the crystal's structure and ground state.", "Nearly all the compounds of Fr from which the hull is built are copies of like elements' compounds, so a missing competing phase is likelier than usual."], "caution": "The crystal's structure or ground state is in some doubt; see the notes after the results.", "values": {"mean_charges_e": {"Fr": 0.55, "Rb": 0.66, "As": -1.87}, "mean_basin_volumes_Å3": {"Fr": 58.1, "Rb": 35.6, "As": 61.3}}, "structure": {"cell": {"a": 5.718, "b": 12.837, "c": 10.392}, "sites": [["Fr", "4c", 0, 0.0593, 0.25], ["Rb", "8f", 0, 0.3375, 0.0673], ["As", "4c", 0, 0.7571, 0.25]], "relaxed_in": "r²SCAN+rVV10", "starting_structure": "a guess, made by putting other elements into another crystal's structure, with its cell estimated from like compounds, by learned potentials and a fit to DFT's volumes"}, "ground_state": {"method": "r²SCAN+rVV10", "program": "our DFT code", "energy_above_hull_meV_per_atom": 34, "magnetic_order": "none"}, "notes_on_the_results": {"notes": ["The remaining notes are on the crystal's structure and ground state.", "The crystal's relaxation moved far from the starting structure.", "Spin–orbit coupling takes the ground state's density of states at the Fermi level from 0.12 to 0.10 per eV per atom."]}, "run_times": {"this_property": ["Our DFT code, r²SCAN+rVV10 single point with Bader charges (8 atoms, 240 k-points): 19 s on 16 vCPUs (Intel Xeon)."]}}